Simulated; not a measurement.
{"formula": "RaSnS3", "space_group": "Pnma", "property": "Bader charges", "method": {"name": "r²SCAN+rVV10, with Bader's analysis of the density", "program": "our DFT code", "known_error": "In our tests on over 100 crystals, our DFT code's and VASP's mean charges of an element differed by 0.01 e in the median, and by about 0.3 e at most, in perchlorates, where our DFT code's match a calculation with all the electrons."}, "notes": ["Sites are numbered by element in the order of the structure's list, and are given only where an element's atoms differ by 0.05 e or more.", "A Bader charge is not an oxidation state: in a salt it's usually smaller, and in an alloy it also counts how the atoms share the space.", "Our own script averages the atoms' charges, and gives any maximum of the density on a bond between two like atoms of a non-metal or metalloid to those atoms.", "The values leave out spin–orbit coupling.", "The remaining notes are on the crystal's structure and ground state.", "Nearly all the compounds of Ra from which the hull is built are copies of like elements' compounds, so a missing competing phase is likelier than usual.", "The gap in r²SCAN+rVV10 is typically 20 to 30% too narrow, by our tests."], "values": {"mean_charges_e": {"Ra": 1.52, "Sn": 1.68, "S": -1.07}, "charges_of_unlike_sites_e": {"S1": -1.16, "S2": -1.07, "S3": -0.97}, "mean_basin_volumes_Å3": {"Ra": 28.5, "Sn": 15.2, "S": 28.1}}, "structure": {"cell": {"a": 8.723, "b": 3.965, "c": 14.82}, "sites": [["Ra", "4c", 0.0743, 0.25, 0.1727], ["Sn", "4c", 0.3356, 0.25, 0.9438], ["S", "4c", 0.2169, 0.25, 0.7939], ["S", "4c", 0.3317, 0.25, 0.5023], ["S", "4c", 0.4721, 0.25, 0.0989]], "relaxed_in": "r²SCAN+rVV10", "starting_structure": "a guess, made by putting other elements into another crystal's structure, with its cell estimated from like compounds, by learned potentials and a fit to DFT's volumes"}, "ground_state": {"method": "r²SCAN+rVV10", "program": "our DFT code", "energy_above_hull_meV_per_atom": 5, "magnetic_order": "none"}, "run_times": {"this_property": ["Our DFT code, r²SCAN+rVV10 single point with Bader charges (20 atoms, 84 k-points): 42 s on 16 vCPUs (Intel Xeon)."]}}